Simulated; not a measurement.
{"property": "energy of slip along a plane", "host": "CdTe", "host_structure": "zinc-blende", "slip": "slip by 1/6[1 1 -2] on (1 1 1), in the glide set", "condition": "10×10²⁰ free electrons per cm³", "series": ["The slip by 1/6[1 1 -2] on (1 1 1), in the glide set in zinc-blende CdTe, by free carriers"], "definition": "It's the generalised stacking-fault energy: the excess over the perfect crystal, for each unit of area, as the crystal above a plane slips on that below. Its highest value is the unstable fault energy, and isn't a dislocation's Peierls barrier. On the straight path the atoms and the cell relax only along the normal. No atom relaxes along the vector, and the plane keeps its smallest cell, so a lower route may exist. The carriers have a uniform background of opposite charge in place of dopants, in the neutral crystal's lattice. The smearing weakens their binding, and a deep level can draw only on the carriers of this short cell.", "method": "r²SCAN, with plane waves and PAW, in a leaning periodic cell of 12 atoms with no vacuum, and one slip plane in its 23 Å. The learned potential PET-MAD mapped 99 shifts, up to 0.9 Å to either side of the straight path, in the unstrained neutral crystal. It found no route over 4% lower, and r²SCAN's top fell by under 2% when it was shaken and freed sideways. The plane waves faded out smoothly about a cutoff of 390 eV, with Gaussian smearing of 0.1 eV, and energies are taken to zero width. It was relaxed on 8×8×1 k-points, and its energy is on 18×18×2. The DFT code's search for lower electronic states ran on each final structure, and included magnetic ones. HSE06, PBEsol and LDA repeated the highest points and the end as single points on r²SCAN's structures, at 300, 300 and 300 eV. The structures were scaled by 0.990 for PBEsol and 0.977 for LDA, which brings the pure host to that functional's own volume. HSE06 took the coarser mesh, and its energies add r²SCAN's change from that to the finer one. There is no spin–orbit coupling, and no vibration or temperature. Neighbours are listed out to 3.46 Å, or to 1.22 times the nearest one's distance if that is more.", "known_errors": "The energy of slip hasn't been checked against measurements. Cells half as long again moved six curves' tops by 0.3% on average. A search on a wider grid, with about four times the points, found no lower unbroken path for any of 20 curves drawn at random. The effect of strain or of carriers hasn't been checked against measurements.", "geometry_r2SCAN": {"vector_in_the_printed_cells_ang": [2.318, 1.338, 0.0], "its_length_ang": 2.677, "gap_between_the_atomic_planes_ang": 0.946}, "straight_path": {"highest_energy_mJ_per_m2": {"r2SCAN": 491, "HSE06": 481, "PBEsol": 532, "LDA": 590}, "agreement": "The methods agree on the sign. They span 109, or 21% of their mean size.", "its_share_of_the_vector": 0.5, "steepest_slope_r2SCAN_GPa": 6.18, "curve_r2SCAN": {"share_of_the_vector": [0.1, 0.2, 0.3, 0.4, 0.5, 0.6, 0.7, 0.8, 0.9, 1.0], "energy_mJ_per_m2": [94.1, 255, 386, 464, 491, 469, 397, 271, 114, 18.9], "restoring_stress_GPa": [5.74, 5.72, 3.89, 1.91, 0.1, -1.72, -3.7, -5.53, -5.67, 0.0], "expansion_along_the_normal_ang": [0.07, 0.2, 0.31, 0.38, 0.4, 0.38, 0.31, 0.2, 0.08, 0.01], "shortest_distance_across_the_plane_ang": ["Te–Cd 2.75", "Te–Cd 2.72", "Te–Cd 2.71", "Te–Cd 2.70", "Te–Cd 2.70", "Te–Cd 2.70", "Te–Cd 2.71", "Te–Cd 2.72", "Te–Cd 2.75", "Te–Cd 2.84"]}, "at_the_highest_point_r2SCAN": {"on_the_coarser_mesh_mJ_per_m2": 493, "nearest_inequivalent_atoms": [{"element": "Te", "height_ang": -4.47, "neighbours_ang": "1 Cd at 2.825, 3 Cd at 2.846", "bader_charge_e": -0.64}, {"element": "Cd", "height_ang": -3.51, "neighbours_ang": "1 Te at 2.813, 3 Te at 2.846", "bader_charge_e": 0.59}, {"element": "Te", "height_ang": -0.69, "neighbours_ang": "2 Cd at 2.702, 1 Cd at 2.813", "bader_charge_e": -0.67}, {"element": "Cd", "height_ang": 0.69, "neighbours_ang": "2 Te at 2.702, 1 Te at 2.798", "bader_charge_e": 0.56}, {"element": "Te", "height_ang": 3.49, "neighbours_ang": "1 Cd at 2.798, 3 Cd at 2.844", "bader_charge_e": -0.63}, {"element": "Cd", "height_ang": 4.45, "neighbours_ang": "1 Te at 2.837, 3 Te at 2.844", "bader_charge_e": 0.56}], "cell_ang": [[4.637, 0.0, 0.0], [2.318, 4.016, 0.0], [1.159, 0.669, 23.114]], "atoms_ang": ["Cd 2.318 1.339 0.384", "Te 2.318 1.339 3.218", "Cd 4.637 2.677 4.177", "Te 4.637 2.677 7.001", "Cd 6.955 4.016 7.966", "Te 6.955 4.016 10.779", "Cd 3.478 2.008 12.167", "Te 3.478 2.008 14.965", "Cd 5.796 3.346 15.925", "Te 5.796 3.346 18.762", "Cd 1.159 0.669 19.709", "Te 1.159 0.669 22.550"]}}, "energy_at_the_straight_path's_end_mJ_per_m2": {"r2SCAN": 18.9, "HSE06": 19.4, "PBEsol": 22.2, "LDA": 25.9}, "perfect_crystal_r2SCAN": {"space_group": "F-43m (216)", "unstrained_cell_to_which_the_indices_refer": {"a_ang": 6.558, "b_ang": 6.558, "c_ang": 6.558, "alpha": 90.0, "beta": 90.0, "gamma": 90.0}, "bulk_modulus_at_fixed_shape_and_sites_GPa": 40, "unstrained_gap_eV": 1.17, "atoms": [{"element": "Cd", "neighbours_ang": "4 Te at 2.839", "bader_charge_e": 0.57}, {"element": "Te", "neighbours_ang": "4 Cd at 2.839", "bader_charge_e": -0.64}]}, "run_times": ["r²SCAN relaxation of the perfect crystal, in the DFT code (2 atoms): 9 s on 8 vCPUs (AMD EPYC).", "a search of paths of slip on the learned potential PET-MAD (6 atoms): 28 s on 16 vCPUs (AMD EPYC).", "r²SCAN single points of the perfect crystal, in the DFT code (12 atoms): 242 s on 8 vCPUs (Intel Xeon).", "r²SCAN relaxations and single points along a slip, in the DFT code, 2 runs (12 atoms): 447 to 2,121 s each on 16 vCPUs (Intel Xeon, Intel Xeon Platinum 8259CL).", "HSE06 single points on r²SCAN's structures, in the DFT code (12 atoms): 521 s on 16 vCPUs (Intel Xeon).", "PBEsol search for the perfect crystal's volume, in the DFT code (2 atoms): 4 s on 8 vCPUs (AMD EPYC).", "PBEsol single points on r²SCAN's structures, in the DFT code (12 atoms): 241 s on 16 vCPUs (AMD EPYC).", "LDA search for the perfect crystal's volume, in the DFT code (2 atoms): 3 s on 8 vCPUs (AMD EPYC).", "LDA single points on r²SCAN's structures, in the DFT code (12 atoms): 232 s on 16 vCPUs (AMD EPYC)."]}